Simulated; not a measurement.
{"series": "Thermal ALD from Co(acac)3 and SiH2Cl2", "what_changes": "the film or its face", "about": "These values are gathered from the members' own records, and the series may have further members that aren't given here. A pair of members is compared in the methods that have both. The methods disagree on it if two put it in opposite orders, each by more than any stated margin, and it's otherwise too close to tell if one is within that margin. Signs are counted likewise. A percentage is null where the mean size is within the margin. Agreement between methods doesn't show that they're right.", "quantities": [{"quantity": "the lowest temperature at which the film grows, limited or not, in K", "methods_and_checks": ["Our own mean-field simulations of thermal ALD on one face of the film, every 25 °C from 50 to 650 °C, with rate constants from plane-wave DFT: rev-vdW-DF2's structures and vibrations, and each functional's single points. Doses are 10 Pa of the precursor for 2 s and 100 Pa of each co-reactant for 10 s. optB88-vdW is close kin to rev-vdW-DF2, and RPBE has no dispersion, which can give a molecule a false barrier to landing. The model has only the film's own surface and buries free carbon only where a quantity says so, so it can miss the decomposition that ends a real window. It assumes that by-products never return, so that an uphill cycle can run, that a dose of Si or B limits itself, and that just one layer of a compound film can react in a cycle, and mixes freely. It also assumes that H and a co-reactant's own species don't crowd the precursor's, though in DFT's layers they do. Many windows rest on that, so a note gives rev-vdW-DF2's value with shared crowding where it differs. Each cycle has its own list of steps, whose choice can change a carbon-bearing precursor's growth hundreds of times, and decide whether there is any. A full layer can jam, since a step's products need their whole size in it, which can give a false lack of growth. Growth can be very sensitive to those sizes: making one residue 7% smaller cut one cycle's a hundredfold, and giving fragments that differ only in H their own sizes, in place of one, moved some onsets by over 200 K, in several functionals alike. Growth counts as the film's where it's near its composition, the precursor doesn't go on depositing with its residues, and no one foreign solid stays favoured, with over one atom a nm² of its foreign elements on the face, through all the doses (in unlimited growth, the precursor's) of the last cycle, or of most of the last ones where they swing. One usually is after some dose, so a real film may be impure. Growth doesn't count as self-limited where a longer dose of the precursor, or of a co-reactant with Al or Zn, was found to raise the deposit steeply, to several layers. All four functionals put every checked deposition from a halide, a carbonyl or RuO4 too far uphill, by about half of its enthalpy's mean size, so a lack of growth, or etching, may be false even where they agree. This model missed our pass mark against published processes (70% of each outcome right, and temperatures within 50 K, better than guessing their median and 75% in order). So did an earlier version, whose cases guided its changes. It ran at its own doses, on flat faces, and is fitted to no case, but wasn't built blind to any. Growth counted, self-limited or not, at any temperature that the paper tried, unless one foreign solid stayed favoured. The figures are rev-vdW-DF2's. Its new cases are too few for a pass. Of 6 processes that grew the metal, it grew it in 3, but all of those are just old cases with one more dose. In 6 that grew an oxide or a nitride, it grew no metal, but nothing else either. For 7 precursors, its temperatures of decomposition were a mean 219 K from the published ones (42% of the absolute temperature; +162 K with its sign), or 120 K (23%; +40 K) if their carbon can become graphite, against 85 K for guessing their median. Many of the published ones are only upper bounds, and one is disputed. On the old cases, which are no test of the changes, it grew the metal in 19 of the 24 that did (RPBE in 4, and rev-vdW-DF2 in 2 if every adsorbate crowds every other), and wrongly in 3 of the 11 that didn't. It was off by 78 K (16%; +58 K) in 18 lowest reported temperatures of growth, against 47 K for guessing, and by 267 K (50%; +255 K) in 8 of decomposition, or 126 K (24%; +37 K) with graphite, against 86 K. Temperatures outside 50 to 650 °C count as those ends, and without graphite 9 of the 15 precursors didn't decompose below 650 °C. Most of the processes that grew the metal burn the ligands of Ru, Rh or Ir, and none confirms the model's growth from a chloride, or of a silicide or an aluminide. The model also missed our pass mark on published processes for Co, Cu, Ni, Pt, W and four nitrides, with no silicide or aluminide among them. They were listed beforehand, but the model was then changed after runs on closely related cycles, and a few weren't calculated. In rev-vdW-DF2 it grew the metal in 13 of 15 that did (7 if every adsorbate crowds every other, and 4 in RPBE), though two of those were only a Cu precursor's own decomposition. The count stayed at 13 until more of nitrogen's steps were added, which made it 14, but that came after these results had been seen, so the gain is no test. It grew the metal in just 2 of 12 more that had been set aside as poorer tests. It grew a conducting nitride in 2 of 10 that did, and only from 450 °C. Of 28 that gave an oxide, another nitride or nothing, it wrongly grew the conductor in 11 (4 with that crowding), and nothing in 14. With O₂ or O₃ as the only co-reactant, all 12 processes of Co, Cu, Ni and W really gave oxides, but it gave the metal in 7. It was off by a mean 122 K (23% of the absolute temperature; +89 K with its sign) in 11 lowest reported temperatures of growth, most of all on the nitrides, against 79 K for guessing their median. In 11 temperatures of decomposition, many only bounds and none on Cu or Ni, it was off by 264 K (51%; +264 K), or 135 K (26%; +84 K) with graphite, against 66 K. Those figures count as 650 °C the 2 that didn't grow below that, and the 7 that didn't decompose (1 with graphite)."], "members": [{"member": "CoSi(100)", "note": "None up to 923 K in rev-vdW-DF2, r²SCAN+rVV10, optB88-vdW and RPBE. The precursor's carbon has no sink in the model's main runs, so any that stays shuts the face, and limits the growth by assumption. A lack of deposition by the precursor alone, or a window's upper end, is therefore no sign that it's stable. In the other limit, if its carbon can also become graphite with no barrier, which may be too easy, the precursor alone first goes on depositing at 325 °C in rev-vdW-DF2. Only bare C atoms and chains become graphite, so any other fragments can jam the face, and delay that by over 100 K. "}, {"member": "CoSi₂(110)", "note": "None up to 923 K in r²SCAN+rVV10, optB88-vdW and RPBE. With shared crowding, none. The cycles already deposit from 873 K in rev-vdW-DF2 (solid SiO2) and 898 K in optB88-vdW (solid SiO2), and only the favouring of that solid keeps this from counting. How much of it would form wasn't calculated. The precursor's carbon has no sink in the model's main runs, so any that stays shuts the face, and limits the growth by assumption. A lack of deposition by the precursor alone, or a window's upper end, is therefore no sign that it's stable. In the other limit, if its carbon can also become graphite with no barrier, which may be too easy, the precursor alone still stops up to 650 °C in rev-vdW-DF2. Other residues, or fragments that don't reach bare C, can still shut the face, so that is no sign of stability either. Near or below the simulated amounts of O* and SiCl*, DFT's layers rebuild the face or react, so their saturation is unsure, and a real face may go on reacting.", "rev-vdW-DF2": 923.0}, {"member": "CoSi₂(111)", "note": "None up to 923 K in rev-vdW-DF2 and RPBE. The cycles already deposit from 798 K in r²SCAN+rVV10 (solid C) and 798 K in optB88-vdW (solid SiO2), and only the favouring of that solid keeps this from counting. How much of it would form wasn't calculated. Any metal from the precursor by itself grows at this compound face's rates, though it would soon cover the face, so such growth may be false. The precursor's carbon has no sink in the model's main runs, so any that stays shuts the face, and limits the growth by assumption. A lack of deposition by the precursor alone, or a window's upper end, is therefore no sign that it's stable. In the other limit, if its carbon can also become graphite with no barrier, which may be too easy, the precursor alone still stops up to 650 °C in rev-vdW-DF2. Other residues, or fragments that don't reach bare C, can still shut the face, so that is no sign of stability either. Near or below the simulated amounts of O*, DFT's layers rebuild the face or react, so their saturation is unsure, and a real face may go on reacting.", "r²SCAN+rVV10": 848.0, "optB88-vdW": 923.0}]}, {"quantity": "the lowest temperature at which one dose of the precursor by itself leaves a C atom a nm² in broken ligands, in K", "methods_and_checks": ["Our own mean-field simulations of thermal ALD on one face of the film, every 25 °C from 50 to 650 °C, with rate constants from plane-wave DFT: rev-vdW-DF2's structures and vibrations, and each functional's single points. Doses are 10 Pa of the precursor for 2 s and 100 Pa of each co-reactant for 10 s. optB88-vdW is close kin to rev-vdW-DF2, and RPBE has no dispersion, which can give a molecule a false barrier to landing. The model has only the film's own surface and buries free carbon only where a quantity says so, so it can miss the decomposition that ends a real window. It assumes that by-products never return, so that an uphill cycle can run, that a dose of Si or B limits itself, and that just one layer of a compound film can react in a cycle, and mixes freely. It also assumes that H and a co-reactant's own species don't crowd the precursor's, though in DFT's layers they do. Many windows rest on that, so a note gives rev-vdW-DF2's value with shared crowding where it differs. Each cycle has its own list of steps, whose choice can change a carbon-bearing precursor's growth hundreds of times, and decide whether there is any. A full layer can jam, since a step's products need their whole size in it, which can give a false lack of growth. Growth can be very sensitive to those sizes: making one residue 7% smaller cut one cycle's a hundredfold, and giving fragments that differ only in H their own sizes, in place of one, moved some onsets by over 200 K, in several functionals alike. Growth counts as the film's where it's near its composition, the precursor doesn't go on depositing with its residues, and no one foreign solid stays favoured, with over one atom a nm² of its foreign elements on the face, through all the doses (in unlimited growth, the precursor's) of the last cycle, or of most of the last ones where they swing. One usually is after some dose, so a real film may be impure. Growth doesn't count as self-limited where a longer dose of the precursor, or of a co-reactant with Al or Zn, was found to raise the deposit steeply, to several layers. All four functionals put every checked deposition from a halide, a carbonyl or RuO4 too far uphill, by about half of its enthalpy's mean size, so a lack of growth, or etching, may be false even where they agree. This model missed our pass mark against published processes (70% of each outcome right, and temperatures within 50 K, better than guessing their median and 75% in order). So did an earlier version, whose cases guided its changes. It ran at its own doses, on flat faces, and is fitted to no case, but wasn't built blind to any. Growth counted, self-limited or not, at any temperature that the paper tried, unless one foreign solid stayed favoured. The figures are rev-vdW-DF2's. Its new cases are too few for a pass. Of 6 processes that grew the metal, it grew it in 3, but all of those are just old cases with one more dose. In 6 that grew an oxide or a nitride, it grew no metal, but nothing else either. For 7 precursors, its temperatures of decomposition were a mean 219 K from the published ones (42% of the absolute temperature; +162 K with its sign), or 120 K (23%; +40 K) if their carbon can become graphite, against 85 K for guessing their median. Many of the published ones are only upper bounds, and one is disputed. On the old cases, which are no test of the changes, it grew the metal in 19 of the 24 that did (RPBE in 4, and rev-vdW-DF2 in 2 if every adsorbate crowds every other), and wrongly in 3 of the 11 that didn't. It was off by 78 K (16%; +58 K) in 18 lowest reported temperatures of growth, against 47 K for guessing, and by 267 K (50%; +255 K) in 8 of decomposition, or 126 K (24%; +37 K) with graphite, against 86 K. Temperatures outside 50 to 650 °C count as those ends, and without graphite 9 of the 15 precursors didn't decompose below 650 °C. Most of the processes that grew the metal burn the ligands of Ru, Rh or Ir, and none confirms the model's growth from a chloride, or of a silicide or an aluminide. The model also missed our pass mark on published processes for Co, Cu, Ni, Pt, W and four nitrides, with no silicide or aluminide among them. They were listed beforehand, but the model was then changed after runs on closely related cycles, and a few weren't calculated. In rev-vdW-DF2 it grew the metal in 13 of 15 that did (7 if every adsorbate crowds every other, and 4 in RPBE), though two of those were only a Cu precursor's own decomposition. The count stayed at 13 until more of nitrogen's steps were added, which made it 14, but that came after these results had been seen, so the gain is no test. It grew the metal in just 2 of 12 more that had been set aside as poorer tests. It grew a conducting nitride in 2 of 10 that did, and only from 450 °C. Of 28 that gave an oxide, another nitride or nothing, it wrongly grew the conductor in 11 (4 with that crowding), and nothing in 14. With O₂ or O₃ as the only co-reactant, all 12 processes of Co, Cu, Ni and W really gave oxides, but it gave the metal in 7. It was off by a mean 122 K (23% of the absolute temperature; +89 K with its sign) in 11 lowest reported temperatures of growth, most of all on the nitrides, against 79 K for guessing their median. In 11 temperatures of decomposition, many only bounds and none on Cu or Ni, it was off by 264 K (51%; +264 K), or 135 K (26%; +84 K) with graphite, against 66 K. Those figures count as 650 °C the 2 that didn't grow below that, and the 7 that didn't decompose (1 with graphite)."], "members": [{"member": "CoSi(100)", "note": "None up to 923 K in RPBE. Perhaps lower in rev-vdW-DF2, r²SCAN+rVV10 and optB88-vdW. The precursor's carbon has no sink in the model's main runs, so any that stays shuts the face, and limits the growth by assumption. A lack of deposition by the precursor alone, or a window's upper end, is therefore no sign that it's stable. In the other limit, if its carbon can also become graphite with no barrier, which may be too easy, the precursor alone first goes on depositing at 325 °C in rev-vdW-DF2. Only bare C atoms and chains become graphite, so any other fragments can jam the face, and delay that by over 100 K.", "rev-vdW-DF2": 323.0, "r²SCAN+rVV10": 323.0, "optB88-vdW": 323.0}, {"member": "CoSi₂(110)", "note": "None up to 923 K in RPBE. Perhaps lower in rev-vdW-DF2, r²SCAN+rVV10 and optB88-vdW. The precursor's carbon has no sink in the model's main runs, so any that stays shuts the face, and limits the growth by assumption. A lack of deposition by the precursor alone, or a window's upper end, is therefore no sign that it's stable. In the other limit, if its carbon can also become graphite with no barrier, which may be too easy, the precursor alone still stops up to 650 °C in rev-vdW-DF2. Other residues, or fragments that don't reach bare C, can still shut the face, so that is no sign of stability either. Near or below the simulated amounts of O*, DFT's layers rebuild the face or react, so their saturation is unsure, and a real face may go on reacting.", "rev-vdW-DF2": 323.0, "r²SCAN+rVV10": 323.0, "optB88-vdW": 323.0}, {"member": "CoSi₂(111)", "note": "None up to 923 K in RPBE. Perhaps lower in rev-vdW-DF2, r²SCAN+rVV10 and optB88-vdW. Any metal from the precursor by itself grows at this compound face's rates, though it would soon cover the face, so such growth may be false. The precursor's carbon has no sink in the model's main runs, so any that stays shuts the face, and limits the growth by assumption. A lack of deposition by the precursor alone, or a window's upper end, is therefore no sign that it's stable. In the other limit, if its carbon can also become graphite with no barrier, which may be too easy, the precursor alone still stops up to 650 °C in rev-vdW-DF2. Other residues, or fragments that don't reach bare C, can still shut the face, so that is no sign of stability either. Near or below the simulated amounts of O*, DFT's layers rebuild the face or react, so their saturation is unsure, and a real face may go on reacting.", "rev-vdW-DF2": 323.0, "r²SCAN+rVV10": 323.0, "optB88-vdW": 323.0}], "agreement": {"margin": 25.0, "all methods": {"on_each_member's_sign": {"agree": 3, "disagree": 0}, "on_each_pair's_order": {"agree": 0, "disagree": 0, "too_close_to_tell": 3}}, "r²SCAN+rVV10 against rev-vdW-DF2": {"on_each_member's_sign": {"agree": 3, "disagree": 0}, "on_each_pair's_order": {"agree": 0, "disagree": 0, "too_close_to_tell": 3}, "mean_difference": 0.0, "mean_absolute_difference_as_percent_of_the_mean_size": 0.0, "mean_absolute_difference_in_changes_between_members_as_percent_of_their_mean_size": null}, "optB88-vdW against rev-vdW-DF2": {"on_each_member's_sign": {"agree": 3, "disagree": 0}, "on_each_pair's_order": {"agree": 0, "disagree": 0, "too_close_to_tell": 3}, "mean_difference": 0.0, "mean_absolute_difference_as_percent_of_the_mean_size": 0.0, "mean_absolute_difference_in_changes_between_members_as_percent_of_their_mean_size": null}}}, {"quantity": "the width of the film's window of self-limited growth up to 400 °C, in K (25 for each temperature in it)", "methods_and_checks": ["Our own mean-field simulations of thermal ALD on one face of the film, every 25 °C from 50 to 650 °C, with rate constants from plane-wave DFT: rev-vdW-DF2's structures and vibrations, and each functional's single points. Doses are 10 Pa of the precursor for 2 s and 100 Pa of each co-reactant for 10 s. optB88-vdW is close kin to rev-vdW-DF2, and RPBE has no dispersion, which can give a molecule a false barrier to landing. The model has only the film's own surface and buries free carbon only where a quantity says so, so it can miss the decomposition that ends a real window. It assumes that by-products never return, so that an uphill cycle can run, that a dose of Si or B limits itself, and that just one layer of a compound film can react in a cycle, and mixes freely. It also assumes that H and a co-reactant's own species don't crowd the precursor's, though in DFT's layers they do. Many windows rest on that, so a note gives rev-vdW-DF2's value with shared crowding where it differs. Each cycle has its own list of steps, whose choice can change a carbon-bearing precursor's growth hundreds of times, and decide whether there is any. A full layer can jam, since a step's products need their whole size in it, which can give a false lack of growth. Growth can be very sensitive to those sizes: making one residue 7% smaller cut one cycle's a hundredfold, and giving fragments that differ only in H their own sizes, in place of one, moved some onsets by over 200 K, in several functionals alike. Growth counts as the film's where it's near its composition, the precursor doesn't go on depositing with its residues, and no one foreign solid stays favoured, with over one atom a nm² of its foreign elements on the face, through all the doses (in unlimited growth, the precursor's) of the last cycle, or of most of the last ones where they swing. One usually is after some dose, so a real film may be impure. Growth doesn't count as self-limited where a longer dose of the precursor, or of a co-reactant with Al or Zn, was found to raise the deposit steeply, to several layers. All four functionals put every checked deposition from a halide, a carbonyl or RuO4 too far uphill, by about half of its enthalpy's mean size, so a lack of growth, or etching, may be false even where they agree. This model missed our pass mark against published processes (70% of each outcome right, and temperatures within 50 K, better than guessing their median and 75% in order). So did an earlier version, whose cases guided its changes. It ran at its own doses, on flat faces, and is fitted to no case, but wasn't built blind to any. Growth counted, self-limited or not, at any temperature that the paper tried, unless one foreign solid stayed favoured. The figures are rev-vdW-DF2's. Its new cases are too few for a pass. Of 6 processes that grew the metal, it grew it in 3, but all of those are just old cases with one more dose. In 6 that grew an oxide or a nitride, it grew no metal, but nothing else either. For 7 precursors, its temperatures of decomposition were a mean 219 K from the published ones (42% of the absolute temperature; +162 K with its sign), or 120 K (23%; +40 K) if their carbon can become graphite, against 85 K for guessing their median. Many of the published ones are only upper bounds, and one is disputed. On the old cases, which are no test of the changes, it grew the metal in 19 of the 24 that did (RPBE in 4, and rev-vdW-DF2 in 2 if every adsorbate crowds every other), and wrongly in 3 of the 11 that didn't. It was off by 78 K (16%; +58 K) in 18 lowest reported temperatures of growth, against 47 K for guessing, and by 267 K (50%; +255 K) in 8 of decomposition, or 126 K (24%; +37 K) with graphite, against 86 K. Temperatures outside 50 to 650 °C count as those ends, and without graphite 9 of the 15 precursors didn't decompose below 650 °C. Most of the processes that grew the metal burn the ligands of Ru, Rh or Ir, and none confirms the model's growth from a chloride, or of a silicide or an aluminide. The model also missed our pass mark on published processes for Co, Cu, Ni, Pt, W and four nitrides, with no silicide or aluminide among them. They were listed beforehand, but the model was then changed after runs on closely related cycles, and a few weren't calculated. In rev-vdW-DF2 it grew the metal in 13 of 15 that did (7 if every adsorbate crowds every other, and 4 in RPBE), though two of those were only a Cu precursor's own decomposition. The count stayed at 13 until more of nitrogen's steps were added, which made it 14, but that came after these results had been seen, so the gain is no test. It grew the metal in just 2 of 12 more that had been set aside as poorer tests. It grew a conducting nitride in 2 of 10 that did, and only from 450 °C. Of 28 that gave an oxide, another nitride or nothing, it wrongly grew the conductor in 11 (4 with that crowding), and nothing in 14. With O₂ or O₃ as the only co-reactant, all 12 processes of Co, Cu, Ni and W really gave oxides, but it gave the metal in 7. It was off by a mean 122 K (23% of the absolute temperature; +89 K with its sign) in 11 lowest reported temperatures of growth, most of all on the nitrides, against 79 K for guessing their median. In 11 temperatures of decomposition, many only bounds and none on Cu or Ni, it was off by 264 K (51%; +264 K), or 135 K (26%; +84 K) with graphite, against 66 K. Those figures count as 650 °C the 2 that didn't grow below that, and the 7 that didn't decompose (1 with graphite)."], "members": [{"member": "CoSi(100)", "note": "The precursor's carbon has no sink in the model's main runs, so any that stays shuts the face, and limits the growth by assumption. A lack of deposition by the precursor alone, or a window's upper end, is therefore no sign that it's stable. In the other limit, if its carbon can also become graphite with no barrier, which may be too easy, the precursor alone first goes on depositing at 325 °C in rev-vdW-DF2. Only bare C atoms and chains become graphite, so any other fragments can jam the face, and delay that by over 100 K. ", "rev-vdW-DF2": 0.0, "r²SCAN+rVV10": 0.0, "optB88-vdW": 0.0, "RPBE": 0.0}, {"member": "CoSi₂(110)", "note": "The precursor's carbon has no sink in the model's main runs, so any that stays shuts the face, and limits the growth by assumption. A lack of deposition by the precursor alone, or a window's upper end, is therefore no sign that it's stable. In the other limit, if its carbon can also become graphite with no barrier, which may be too easy, the precursor alone still stops up to 650 °C in rev-vdW-DF2. Other residues, or fragments that don't reach bare C, can still shut the face, so that is no sign of stability either. Near or below the simulated amounts of O* and SiCl*, DFT's layers rebuild the face or react, so their saturation is unsure, and a real face may go on reacting.", "rev-vdW-DF2": 0.0, "r²SCAN+rVV10": 0.0, "optB88-vdW": 0.0, "RPBE": 0.0}, {"member": "CoSi₂(111)", "note": "Any metal from the precursor by itself grows at this compound face's rates, though it would soon cover the face, so such growth may be false. The precursor's carbon has no sink in the model's main runs, so any that stays shuts the face, and limits the growth by assumption. A lack of deposition by the precursor alone, or a window's upper end, is therefore no sign that it's stable. In the other limit, if its carbon can also become graphite with no barrier, which may be too easy, the precursor alone still stops up to 650 °C in rev-vdW-DF2. Other residues, or fragments that don't reach bare C, can still shut the face, so that is no sign of stability either. Near or below the simulated amounts of O*, DFT's layers rebuild the face or react, so their saturation is unsure, and a real face may go on reacting.", "rev-vdW-DF2": 0.0, "r²SCAN+rVV10": 0.0, "optB88-vdW": 0.0, "RPBE": 0.0}], "agreement": {"margin": 25.0, "all methods but RPBE": {"on_each_member's_sign": {"agree": 0, "disagree": 0, "too_close_to_tell": 3}, "on_each_pair's_order": {"agree": 0, "disagree": 0, "too_close_to_tell": 3}}, "all methods": {"on_each_member's_sign": {"agree": 0, "disagree": 0, "too_close_to_tell": 3}, "on_each_pair's_order": {"agree": 0, "disagree": 0, "too_close_to_tell": 3}}, "r²SCAN+rVV10 against rev-vdW-DF2": {"on_each_member's_sign": {"agree": 0, "disagree": 0, "too_close_to_tell": 3}, "on_each_pair's_order": {"agree": 0, "disagree": 0, "too_close_to_tell": 3}, "mean_difference": 0.0, "mean_absolute_difference_as_percent_of_the_mean_size": null, "mean_absolute_difference_in_changes_between_members_as_percent_of_their_mean_size": null}, "optB88-vdW against rev-vdW-DF2": {"on_each_member's_sign": {"agree": 0, "disagree": 0, "too_close_to_tell": 3}, "on_each_pair's_order": {"agree": 0, "disagree": 0, "too_close_to_tell": 3}, "mean_difference": 0.0, "mean_absolute_difference_as_percent_of_the_mean_size": null, "mean_absolute_difference_in_changes_between_members_as_percent_of_their_mean_size": null}, "RPBE against rev-vdW-DF2": {"on_each_member's_sign": {"agree": 0, "disagree": 0, "too_close_to_tell": 3}, "on_each_pair's_order": {"agree": 0, "disagree": 0, "too_close_to_tell": 3}, "mean_difference": 0.0, "mean_absolute_difference_as_percent_of_the_mean_size": null, "mean_absolute_difference_in_changes_between_members_as_percent_of_their_mean_size": null}}}]}